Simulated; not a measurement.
{"formula": "Ba3As4O", "space_group": "P2_1/c", "property": "effective masses", "method": {"name": "r²SCAN+rVV10 without spin–orbit coupling or phonons, as the bare bands' conductivity masses, averaged over each edge's carriers at 300 K", "program": "The DFT code and BoltzTraP2 26.3.1", "known_error": "In our tests against HSE06 with spin–orbit coupling, r²SCAN's mean masses were 8% off for the electrons of 12 semiconductors and 13% off for the holes of nine, which were mostly too light."}, "notes": ["A carrier's mass is the harmonic mean over directions.", "The distance to the next band is the least at one k-point, among the states within 0.1 eV of the edge.", "Coordinates of k are in the reciprocal axes of the conventional cell."], "caution": "The crystal's structure or ground state is in some doubt; see the notes after the results.", "structure": {"cell": {"a": 6.5, "b": 12.283, "c": 12.264, "beta": 112.46}, "sites": [["Ba", "4e", 0.0861, 0.061, 0.216], ["Ba", "4e", 0.283, 0.5667, 0.0495], ["Ba", "4e", 0.3273, 0.2214, 0.9972], ["As", "4e", 0.1556, 0.1485, 0.6969], ["As", "4e", 0.1757, 0.7165, 0.7533], ["As", "4e", 0.2287, 0.6482, 0.5797], ["As", "4e", 0.4411, 0.0306, 0.8344], ["O", "4e", 0.3226, 0.0923, 0.4266]], "relaxed_in": "r²SCAN+rVV10", "starting_structure": "a guess, made by putting other elements into another crystal's structure, and relaxing or resizing it with learned potentials"}, "values": {"electron_mass_mₑ": 0.87, "electron_masses_by_direction_mₑ": {"along b": 0.58, "at 3° from a": 0.71, "at 3° from the normal to the ab plane": 3.3}, "electron_density_of_states_mass_mₑ": 1.2, "effective_density_of_conduction_states_at_300_K_per_cm3": 3.2e+19, "conduction_bottom_at": "Γ", "distance_to_the_next_conduction_band_eV": 0.0, "hole_mass_mₑ": 1.4, "hole_masses_by_direction_mₑ": {"at 8° from the normal to the bc plane": 1.0, "along b": 1.2, "at 8° from c": 2.9}, "hole_density_of_states_mass_mₑ": 2.2, "effective_density_of_valence_states_at_300_K_per_cm3": 7.9e+19, "valence_top_at": "near k = (0.11, 0, 0.37)", "distance_to_the_next_valence_band_eV": 0.0}, "ground_state": {"method": "r²SCAN+rVV10", "program": "dft", "energy_above_hull_meV_per_atom": 4, "magnetic_order": "none"}, "notes_on_the_results": {"notes": ["The remaining notes are on the crystal's structure and ground state.", "At its size, the gap in r²SCAN+rVV10 is typically 20 to 40% too narrow, by our tests, and can be under half the real one."]}, "run_times": {"this_property": ["r²SCAN+rVV10 single point with band energies, 7 runs (32 atoms, 36 k-points): from 16 s (bands at 1 k-point) to 2.8 min (bands at 258 k-points) on 16 vCPUs (AMD EPYC), summing to 12 min.", "BoltzTraP2, band interpolation and Boltzmann transport (32 atoms, 10 bands, 670 irreducible k-points): 10 s on 4 vCPUs (AMD EPYC).", "Together these used 3.2 vCPU-hours."]}}